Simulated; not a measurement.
{"series": "Adsorption of ammonia and the primary amines, RNH2, on α-cristobalite SiO₂(101) with 2.4 OSiMe₃ and 2.4 OH per nm²", "what_changes": "the group R", "about": "These values are gathered from the members' own records, and the series may have further members that aren't given here. A pair of members is compared in the methods that have both. The methods disagree on it if two put it in opposite orders, each by more than any stated margin, and it's otherwise too close to tell if one is within that margin. Signs are counted likewise. A percentage is null where the mean size is within the margin. Agreement between methods doesn't show that they're right.", "quantities": [{"quantity": "adsorption energy, in eV", "methods_and_checks": ["Plane-wave PAW DFT, with one adsorbate in a periodic slab's cell. A learned potential proposed the poses, r²SCAN+rVV10 relaxed the best, and the other functionals took its lowest structure, which they relaxed again on metals and left as it was elsewhere, so another form may be lower in them. Each value is for the lowest structure found in which the adsorbate stays whole, counted from the clean slab and the free adsorbate, and is negative for binding. A member that reacted in every start, or in effect in its lowest structure, is missing. Reactions weren't searched for and no barrier was calculated, so a member with no remark on a lower product may be only metastable too. Members can also differ in their cell, as each one's coverage shows, and unlike surfaces in their slab's thickness and in how fully they're ended."], "members": [{"member": "NH3", "note": "0.6 per nm²; hydrogen-bonded, reaching below the outermost atoms; its class is unchecked against measurements", "r²SCAN+rVV10": -0.77, "rev-vdW-DF2": -0.72, "RPBE-D3": -0.67, "HSE06-D3": -0.73, "ωB97M-V": -0.71}, {"member": "MeNH2", "note": "0.6 per nm²; hydrogen-bonded, reaching below the outermost atoms; its class is unchecked against measurements; its own record has a doubt", "r²SCAN+rVV10": -0.82, "rev-vdW-DF2": -0.8, "RPBE-D3": -0.78, "HSE06-D3": -0.82, "ωB97M-V": -0.77}, {"member": "EtNH2", "note": "0.6 per nm²; hydrogen-bonded, reaching below the outermost atoms; its class is unchecked against measurements; its own record has a doubt", "r²SCAN+rVV10": -0.89, "rev-vdW-DF2": -0.83, "RPBE-D3": -0.79, "HSE06-D3": -0.84, "ωB97M-V": -0.85}, {"member": "BuNH2", "note": "0.6 per nm²; hydrogen-bonded, reaching below the outermost atoms; its class is unchecked against measurements", "r²SCAN+rVV10": -0.95, "rev-vdW-DF2": -0.89, "RPBE-D3": -0.87, "HSE06-D3": -0.93, "ωB97M-V": -0.94}, {"member": "tBuNH2", "note": "0.6 per nm²; hydrogen-bonded, reaching below the outermost atoms; its class is unchecked against measurements; its own record has a doubt", "r²SCAN+rVV10": -0.73, "rev-vdW-DF2": -0.62, "RPBE-D3": -0.57, "HSE06-D3": -0.7, "ωB97M-V": -0.75}, {"member": "aniline", "note": "0.6 per nm²; hydrogen-bonded, reaching below the outermost atoms; its class is unchecked against measurements; its own record has a doubt", "r²SCAN+rVV10": -0.84, "rev-vdW-DF2": -0.76, "RPBE-D3": -0.78, "HSE06-D3": -0.87, "ωB97M-V": -0.9}], "agreement": {"margin": 0.05, "all methods": {"on_each_member's_sign": {"agree": 6, "disagree": 0}, "on_each_pair's_order": {"agree": 7, "disagree": 0, "too_close_to_tell": 8}}, "rev-vdW-DF2 against r²SCAN+rVV10": {"on_each_member's_sign": {"agree": 6, "disagree": 0}, "on_each_pair's_order": {"agree": 9, "disagree": 0, "too_close_to_tell": 6}, "mean_difference": 0.0633, "mean_absolute_difference_as_percent_of_the_mean_size": 7.6, "mean_absolute_difference_in_changes_between_members_as_percent_of_their_mean_size": 36.5}, "RPBE-D3 against r²SCAN+rVV10": {"on_each_member's_sign": {"agree": 6, "disagree": 0}, "on_each_pair's_order": {"agree": 10, "disagree": 0, "too_close_to_tell": 5}, "mean_difference": 0.09, "mean_absolute_difference_as_percent_of_the_mean_size": 10.8, "mean_absolute_difference_in_changes_between_members_as_percent_of_their_mean_size": 50.0}, "HSE06-D3 against r²SCAN+rVV10": {"on_each_member's_sign": {"agree": 6, "disagree": 0}, "on_each_pair's_order": {"agree": 10, "disagree": 0, "too_close_to_tell": 5}, "mean_difference": 0.0183, "mean_absolute_difference_as_percent_of_the_mean_size": 3.4, "mean_absolute_difference_in_changes_between_members_as_percent_of_their_mean_size": 35.8}, "ωB97M-V against r²SCAN+rVV10": {"on_each_member's_sign": {"agree": 6, "disagree": 0}, "on_each_pair's_order": {"agree": 9, "disagree": 0, "too_close_to_tell": 6}, "mean_difference": 0.0133, "mean_absolute_difference_as_percent_of_the_mean_size": 4.8, "mean_absolute_difference_in_changes_between_members_as_percent_of_their_mean_size": 56.8}}}]}